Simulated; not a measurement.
{"series": "Pairs of Mg on a site of Hf with a defect on a site of Hf in polar orthorhombic HfO2, at the charge -1", "what_changes": "the partner", "about": "These values are gathered from the members' own records, and the series may have further members that aren't given here. A pair of members is compared in the methods that have both. The methods disagree on it if two put it in opposite orders, each by more than any stated margin, and it's otherwise too close to tell if one is within that margin. Signs are counted likewise. A percentage is null where the mean size is within the margin. Agreement between methods doesn't show that they're right.", "quantities": [{"quantity": "the relaxation volume with the Fermi level tied to the valence band's edge, in Å³", "methods_and_checks": ["Plane-wave PAW DFT, from supercells' stresses, with each method on its own lattice. Against measurements, and as a share of their mean size, HSE06 missed the volumes of 12 dopants in Si, Ge, GaAs and diamond by 20% on average, the pressure shifts of 16 levels in Si, Ge, GaAs and InP by 19%, and the traceless dipoles of 6 defects in Si and diamond by 26%, with every clear sign right. Most of those levels' shifts are largely the band's own. No other host was checked, and so no oxide or nitride."], "members": [{"member": "La on a site of Hf", "HSE06": 12.0, "DD-r²SCAN": 11.6, "r²SCAN": 11.8}, {"member": "Sc on a site of Hf", "HSE06": 2.3, "DD-r²SCAN": 2.4, "r²SCAN": 2.4}, {"member": "Ta on a site of Hf", "HSE06": -1.7, "DD-r²SCAN": -1.9, "r²SCAN": -1.7}, {"member": "Y on a site of Hf", "HSE06": 7.5, "DD-r²SCAN": 7.4, "r²SCAN": 7.4}], "agreement": {"margin": 0.7, "all methods": {"on_each_member's_sign": {"agree": 4, "disagree": 0}, "on_each_pair's_order": {"agree": 6, "disagree": 0}}, "DD-r²SCAN against HSE06": {"on_each_member's_sign": {"agree": 4, "disagree": 0}, "on_each_pair's_order": {"agree": 6, "disagree": 0}, "mean_difference": -0.15, "mean_absolute_difference_as_percent_of_the_mean_size": 3.4, "mean_absolute_difference_in_changes_between_members_as_percent_of_their_mean_size": 3.5}, "r²SCAN against HSE06": {"on_each_member's_sign": {"agree": 4, "disagree": 0}, "on_each_pair's_order": {"agree": 6, "disagree": 0}, "mean_difference": -0.05, "mean_absolute_difference_as_percent_of_the_mean_size": 1.7, "mean_absolute_difference_in_changes_between_members_as_percent_of_their_mean_size": 2.2}}}]}